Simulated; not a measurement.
{"material": "amorphous Si₄₂Mg₃₄Sc₂₄ oxide", "family": "silicate, aluminate and oxynitride glasses", "design": {"Al": 0, "Mg": 34, "Sr": 0, "La": 0, "Y": 0, "Sc": 24, "Ta": 0, "Ti": 0, "nitrogen": 0}, "nominal_atomic_percent": {"Si": 16.54, "Mg": 13.39, "Sc": 9.45, "O": 60.63}, "method": "One small cell of this glass, which a learned potential quenched from the melt. r²SCAN in the DFT code relaxed the atoms without spin, in a cell whose volume the potential had set, and HSE06 was run on the result. A gap lies between a cell's highest filled and lowest empty levels at Γ, so tail and defect states count. The formation energy is from the elements' crystals and O₂ and N₂ molecules, with no correction. The quench is many orders of magnitude faster than any real melt's, and the glass has no hydrogen or pores, so a deposited film may be denser or lighter. This composition may crystallise or unmix when it is really melted.", "check_against_measurements": "None of these values has been checked against measurements.", "atoms_in_the_cell": {"Mg": 11, "O": 49, "Sc": 8, "Si": 13}, "shows_crystalline_order": false, "formation_energy_ev_per_atom": -3.099, "r2scan_gap_ev": 4.339, "hse06_gap_ev": 5.46, "relaxation": {"converged": true, "steps": 11, "energy_change_ev": -0.135, "largest_force_left_ev_per_angstrom": 0.015}, "structure_from_the_learned_potential": {"cubic_cell_side_angstrom": 10.039, "positions_angstrom": {"Mg": [[1.871, 3.481, 6.839], [5.198, 3.888, 7.282], [9.677, 3.125, 3.629], [1.451, 7.243, 7.148], [4.634, 1.588, 2.625], [8.876, 6.109, 3.096], [9.951, 8.55, 4.551], [9.36, 8.659, 8.746], [6.62, 2.14, 9.671], [4.26, 4.042, 0.243], [1.415, 0.494, 1.379]], "O": [[7.298, 7.27, 2.378], [5.876, 0.285, 3.752], [4.914, 8.278, 1.181], [1.992, 5.884, 0.887], [0.751, 1.45, 2.924], [1.105, 0.319, 5.19], [5.589, 7.234, 8.001], [6.93, 2.531, 6.697], [9.008, 4.03, 5.362], [9.441, 1.258, 7.01], [7.557, 4.524, 2.985], [7.91, 2.07, 3.847], [0.683, 9.057, 7.362], [3.805, 8.699, 4.379], [3.532, 6.885, 6.441], [4.835, 2.615, 8.85], [1.547, 7.587, 5.037], [5.377, 5.266, 1.586], [5.921, 2.74, 1.35], [0.38, 1.048, 9.912], [8.519, 5.463, 7.351], [8.106, 8.473, 0.204], [5.344, 10.033, 6.283], [2.216, 8.568, 0.755], [7.779, 8.528, 7.531], [6.18, 5.132, 6.012], [8.947, 6.686, 5.097], [3.694, 3.571, 6.126], [0.443, 7.176, 9.177], [5.308, 3.475, 3.634], [3.461, 0.6, 1.388], [2.905, 7.217, 8.781], [6.65, 0.523, 8.665], [2.893, 3.811, 2.031], [1.352, 2.988, 4.885], [3.656, 6.112, 3.886], [0.576, 3.561, 0.77], [4.245, 5.087, 8.554], [8.212, 9.707, 4.893], [3.285, 1.628, 3.997], [2.236, 1.276, 7.32], [0.442, 4.876, 2.901], [7.899, 9.983, 2.224], [0.561, 3.276, 8.268], [9.68, 8.051, 2.56], [1.001, 5.396, 6.499], [6.083, 7.834, 4.823], [4.225, 9.558, 9.126], [8.423, 2.836, 9.43]], "Sc": [[6.946, 3.645, 4.947], [6.34, 8.709, 9.188], [7.066, 6.879, 6.438], [4.26, 1.034, 7.799], [5.338, 6.995, 2.704], [7.503, 0.409, 6.817], [3.346, 3.907, 4.252], [8.707, 3.294, 7.436]], "Si": [[9.51, 5.46, 6.042], [1.712, 1.521, 4.233], [0.874, 0.52, 6.836], [3.093, 7.273, 4.88], [5.267, 9.236, 4.879], [7.562, 0.524, 3.687], [6.159, 4.039, 2.316], [8.288, 8.441, 1.813], [1.47, 4.541, 1.692], [4.141, 6.551, 7.94], [3.749, 9.268, 0.609], [0.012, 2.583, 9.651], [1.789, 7.167, 9.993]]}}, "structure_relaxed_by_dft": {"cubic_cell_side_angstrom": 10.039, "positions_angstrom": {"Mg": [[1.862, 3.471, 6.825], [5.186, 3.9, 7.282], [9.68, 3.111, 3.649], [1.44, 7.253, 7.148], [4.629, 1.589, 2.643], [8.889, 6.112, 3.066], [9.971, 8.562, 4.527], [9.456, 8.882, 8.838], [6.582, 2.142, 9.67], [4.207, 4.085, 0.26], [1.406, 0.492, 1.35]], "O": [[7.312, 7.289, 2.397], [5.883, 0.292, 3.762], [4.915, 8.273, 1.272], [1.926, 5.784, 0.777], [0.775, 1.426, 2.909], [1.124, 0.31, 5.165], [5.594, 7.264, 7.978], [6.938, 2.593, 6.739], [9.002, 4.05, 5.36], [9.456, 1.256, 6.986], [7.516, 4.552, 2.989], [7.915, 2.071, 3.869], [0.715, 9.066, 7.344], [3.813, 8.714, 4.384], [3.524, 6.889, 6.443], [4.789, 2.61, 8.846], [1.556, 7.582, 5.021], [5.349, 5.267, 1.6], [5.901, 2.75, 1.348], [0.297, 0.89, 9.844], [8.528, 5.496, 7.342], [8.116, 8.523, 0.22], [5.349, 0.004, 6.29], [2.23, 8.514, 0.781], [7.813, 8.598, 7.573], [6.189, 5.153, 6.012], [8.953, 6.7, 5.077], [3.672, 3.656, 6.128], [0.405, 7.261, 9.203], [5.302, 3.462, 3.649], [3.447, 0.57, 1.417], [2.874, 7.195, 8.762], [6.555, 0.555, 8.622], [2.896, 3.797, 1.997], [1.353, 2.979, 4.871], [3.686, 6.127, 3.898], [0.634, 3.341, 0.78], [4.283, 5.11, 8.556], [8.224, 9.7, 4.897], [3.297, 1.662, 4.014], [2.256, 1.29, 7.304], [0.409, 4.828, 2.817], [7.914, 10.011, 2.231], [0.556, 3.222, 8.273], [9.682, 8.064, 2.546], [0.993, 5.395, 6.499], [6.088, 7.839, 4.837], [4.236, 9.504, 9.183], [8.419, 2.763, 9.418]], "Sc": [[6.95, 3.672, 4.958], [6.412, 8.724, 9.14], [7.073, 6.887, 6.448], [4.27, 0.979, 7.859], [5.366, 6.984, 2.748], [7.523, 0.442, 6.81], [3.347, 3.906, 4.266], [8.709, 3.345, 7.458]], "Si": [[9.507, 5.483, 6.024], [1.72, 1.521, 4.216], [0.902, 0.52, 6.806], [3.103, 7.284, 4.88], [5.274, 9.241, 4.892], [7.57, 0.525, 3.702], [6.128, 4.04, 2.324], [8.286, 8.467, 1.824], [1.455, 4.456, 1.635], [4.14, 6.571, 7.935], [3.752, 9.222, 0.664], [10.039, 2.47, 9.615], [1.762, 7.149, 9.978]]}}, "run_times": ["a learned potential's quench at 7 K/ps in LAMMPS, 4 melts to a run, 4 runs (399 to 401 atoms): 3,436 to 3,736 s each on 4 vCPUs (Intel Xeon).", "a learned potential's quench of 6 small cells in LAMMPS (81 atoms): 203 s on 4 vCPUs (AMD EPYC).", "r²SCAN relaxation, 6 runs (79 to 84 atoms): 15 to 58 s each on 16 vCPUs (AMD EPYC, Intel Xeon).", "r²SCAN single point, 6 runs (79 to 84 atoms): 6 to 9 s each on 16 vCPUs (AMD EPYC, Intel Xeon).", "HSE06 single point, 6 runs (79 to 84 atoms): 12 to 19 s each on 16 vCPUs (AMD EPYC, Intel Xeon)."]}